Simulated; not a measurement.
{"material": "Immm Rb₂PtS₂(001) on Pnma Ca₂Ge(001)", "family": "junctions of semiconductors and insulators", "design": {"substrate": "Ca2Ge", "film": "Rb2PtS2", "fit": 1}, "method": "One abrupt interface between two stoichiometric slabs in vacuum, at 0 K, with the film strained to the substrate. Indices are on the axes of each space group's standard setting. Each crystal was relaxed beforehand in r²SCAN+rVV10 in VASP. The learned potential PET-MAD ranked its faces and endings, and with D3 chose the arrangement, and but for magnetic metals and some other magnets set the film's thinning and inner displacements and each slab's far face, which DFT holds as they are. r²SCAN+rVV10 in our DFT code (PAW, 480 eV, dipole correction) relaxed up to 6 Å on each side of the interface, and the same atoms of each slab alone, for up to three pairs of endings. The values are those of the pair with the highest work of separation less the cost of its two cuts, which is the potential's less what the bare slabs gain in DFT. Band edges are those of the unstrained bulk crystals in HSE06, plus any spin–orbit shift from r²SCAN in VASP, lined up by the atoms' potentials in each slab's middle, and followed to the interface along any field there.", "check_against_measurements": {"summary": "The valence offsets were compared with published measurements on 103 pairs, whatever face was measured, and the conduction offsets on 40, many of them derived from measured gaps. They were 0.91 and 0.93 eV off (root mean square). Half of the valence offsets were within 0.38 eV, but 19 missed by over 1 eV, and the worst by 3.9 eV. Sorted afterwards, those with a face that is said to be made neutral by a partly filled plane, or with a warning of a field, did no better than predicting no change, and those with a gap of over 6 eV were about 1.2 eV off. The work and the dipole are unchecked. About a fifth of the library was added after this comparison: most of its magnets, ordered alloys and semimetals, every crystal of over 24 atoms, and those with Pr, Nd or a noble gas.", "properties": {"valence offset": {"bar": "missed, with a mean error in a change of 0.92 eV, against a bar of 0.35 and 1.76 for predicting no change", "least_change_taken_as_resolved": "0.95 eV"}, "conduction offset": {"bar": "missed, with a mean error in a change of 0.70 eV, against a bar of 0.35 and 1.42 for predicting no change", "least_change_taken_as_resolved": "0.95 eV"}}}, "known_limit": "Our DFT code often warns that a k-mesh, which is shifted off Γ, lacks the crystal's symmetry. For 107 bulk crystals with that warning, the HSE06 gaps were within 0.1 eV of VASP's. Its effect on the slabs is untested.", "warnings": ["Nothing tests how far the two crystals would react in time, or whether this interface could be grown. Other faces, endings or oxygen contents can give very different values."], "caution": "Some of these results are doubtful; see the notes after them.", "substrate": {"formula": "Ca2Ge", "space_group": "Pnma", "lattice_lengths_A": [7.615, 4.823, 8.999], "face": "(001)", "cells_in_the_ending": 1, "outer_planes_before_relaxing": "Ca, CaGe at 0.8 Å, CaGe at 2.4 Å", "on_the_relaxed_bare_face": "each element's outermost atom lies at a depth of 0.0 Å for Ca and 0.7 Å for Ge", "hse06_gap_eV": 0.69, "r2scan_rvv10_gap_without_spin_orbit_coupling_eV": 0.56, "spin_orbit_coupling_included": true, "bare_ionisation_energy_eV": 2.73, "bare_electron_affinity_eV": 2.03}, "film": {"formula": "Rb2PtS2", "space_group": "Immm", "lattice_lengths_A": [3.641, 7.262, 9.792], "face": "(001)", "cells_in_the_ending": 1, "outer_planes_before_relaxing": "Rb, PtS₂ at 1.9 Å", "on_the_relaxed_bare_face": "each element's outermost atom lies at a depth of 0.0 Å for Rb, 1.6 Å for Pt and 1.6 Å for S", "note": "The lattice lengths are the unstrained crystal's, and the bare levels the strained film's.", "hse06_gap_eV": 2.41, "r2scan_rvv10_gap_without_spin_orbit_coupling_eV": 1.5, "spin_orbit_coupling_included": true, "bare_ionisation_energy_eV": 2.52, "bare_electron_affinity_eV": 0.11}, "fit": "4 cells of Rb₂PtS₂(001) on 3 of Ca₂Ge(001), with [100] along [100], in 110.2 Å² and 190 atoms; the film is strained by +4.6% and −0.4% in the plane and −0.7% along its normal", "values": {"valence_offset_eV": -1.86, "conduction_offset_eV": -0.15, "work_of_separation_J_per_m2": 0.46, "shortest_distance_across_A": 2.76, "interface_dipole_eV": -2.07, "alignment": "between types I and II, as the two conduction edges are nearly level"}, "standard_errors": {}, "definitions": {"valence_offset_eV": "The film's valence edge less the substrate's.", "conduction_offset_eV": "The film's conduction edge less the substrate's.", "work_of_separation_J_per_m2": "The energy to part the interface into two relaxed slabs, with the film still strained.", "shortest_distance_across_A": "The shortest distance between an atom of the substrate and one of the film.", "interface_dipole_eV": "How far joining raises the film's levels against the substrate's, from where a common vacuum level puts them."}, "search": ["the learned potential PET-MAD, with D3's dispersion, relaxed 32 placings, and has a work of separation of 0.63 J/m² for this one", "Ca₂Ge ends, before relaxing and in one cell of its face, in Ca, CaGe at 0.8 Å, CaGe at 2.4 Å", "Rb₂PtS₂ ends, before relaxing and in one cell of its face, in Rb, PtS₂ at 1.9 Å"], "other_endings": [], "bonding": "shortest distance across 2.76 Å (S–Ca, the film's atom first); contacts within 1.17 times their covalent radii and 0.7 Å of both atoms' shortest: S–Ca 3.6 per nm² at 2.76–3.04 Å, Pt–Ca 3.6 per nm² at 3.02–3.25 Å, Rb–Ca 3.6 per nm² at 3.26–3.95 Å, Rb–Ge 2.7 per nm² at 3.40–3.56 Å", "structure": {"cell_A": [[0.0, 7.615, 0.0], [-14.468, 0.0, 0.0], [0.0, 0.0, 60.48]], "symbols": "Ca Ge Ca Ca Ge Ca Ca Ge Ca Ca Ge Ca Ca Ge Ca Ca Ge Ca Ca Ge Ca Ca Ge Ca Ca Ge Ca Ca Ge Ca Ca Ge Ca Ca Ge Ca Ca Ge Ca Ca Ge Ca Ca Ge Ca Ca Ge Ca Ca Ge Ca Ca Ge Ca Ca Ge Ca Ca Ge Ca Ca Ge Ca Ca Ge Ca Ca Ge Ca Ca Ge Ca Ca Ge Ca Ca Ge Ca Ca Ge Ca Ca Ge Ca Ca Ge Ca Ca Ge Ca Rb Pt S S Rb Rb Pt S S Rb Rb Pt S S Rb Rb Pt S S Rb Rb Pt S S Rb Rb Pt S S Rb Rb Pt S S Rb Rb Pt S S Rb Rb Pt S S Rb Rb Pt S S Rb Rb Pt S S Rb Rb Pt S S Rb Rb Pt S S Rb Rb Pt S S Rb Rb Pt S S Rb Rb Pt S S Rb Rb Pt S S Rb Rb Pt S S Rb Rb Pt S S Rb Rb Pt S S Rb", "substrate_atoms": 90, "positions_from_the_learned_potential_A": [[-6.03, 3.53, 7.23], [-8.44, 1.95, 7.89], [-8.45, 6.62, 7.89], [-6.03, 1.08, 9.39], [-6.04, 5.69, 9.52], [-8.44, 3.7, 10.28], [-8.44, 7.52, 11.56], [-6.03, 1.93, 12.24], [-6.03, 4.98, 12.48], [-8.44, 2.63, 13.86], [-8.44, 5.68, 14.1], [-6.03, 0.14, 14.77], [-6.03, 3.95, 16.06], [-8.44, 1.88, 16.74], [-8.44, 6.44, 16.98], [-6.03, 1.17, 18.35], [-6.03, 5.74, 18.6], [-8.44, 3.67, 19.27], [-8.44, 7.47, 20.56], [-6.03, 1.93, 21.24], [-6.03, 4.98, 21.48], [-8.44, 2.63, 22.85], [-8.44, 5.68, 23.09], [-6.02, 0.1, 23.82], [-6.04, 3.88, 25.18], [-8.44, 1.7, 25.53], [-8.44, 6.27, 26.07], [-6.18, 1.09, 27.27], [-6.15, 5.75, 27.73], [-8.76, 5.5, 29.63], [-1.21, 3.53, 7.23], [-3.62, 1.95, 7.89], [-3.63, 6.62, 7.89], [-1.21, 1.08, 9.39], [-1.21, 5.69, 9.52], [-3.62, 3.7, 10.28], [-3.61, 7.52, 11.56], [-1.21, 1.93, 12.24], [-1.21, 4.98, 12.48], [-3.62, 2.63, 13.86], [-3.62, 5.68, 14.1], [-1.21, 0.14, 14.77], [-1.21, 3.95, 16.06], [-3.62, 1.88, 16.74], [-3.62, 6.44, 16.98], [-1.21, 1.17, 18.35], [-1.21, 5.74, 18.6], [-3.62, 3.67, 19.27], [-3.62, 7.47, 20.56], [-1.21, 1.93, 21.24], [-1.21, 4.98, 21.48], [-3.62, 2.63, 22.85], [-3.62, 5.68, 23.09], [-1.36, 0.08, 23.91], [-1.26, 3.99, 25.01], [-3.7, 1.75, 25.67], [-3.72, 6.31, 26.24], [-1.42, 1.28, 27.49], [-1.04, 5.98, 27.25], [-1.96, 5.43, 29.86], [-10.85, 3.53, 7.23], [-13.27, 1.95, 7.89], [-13.27, 6.62, 7.89], [-10.85, 1.08, 9.39], [-10.86, 5.69, 9.52], [-13.26, 3.7, 10.28], [-13.26, 7.52, 11.56], [-10.85, 1.93, 12.24], [-10.85, 4.98, 12.48], [-13.26, 2.63, 13.86], [-13.26, 5.68, 14.1], [-10.85, 0.14, 14.77], [-10.85, 3.95, 16.06], [-13.26, 1.88, 16.74], [-13.26, 6.44, 16.98], [-10.85, 1.17, 18.35], [-10.85, 5.74, 18.6], [-13.26, 3.67, 19.27], [-13.26, 7.47, 20.56], [-10.85, 1.93, 21.24], [-10.85, 4.98, 21.48], [-13.26, 2.63, 22.85], [-13.26, 5.68, 23.09], [-10.68, 0.12, 23.77], [-10.81, 3.94, 25.06], [-13.26, 2.02, 25.86], [-13.14, 6.78, 25.86], [-10.54, 1.22, 27.44], [-10.92, 5.81, 27.54], [-13.32, 4.19, 27.69], [-12.54, 7.28, 53.25], [-1.7, 7.28, 51.64], [-0.21, 5.38, 51.65], [-10.42, 5.37, 51.64], [-12.55, 7.27, 49.7], [-1.69, 5.37, 48.6], [-12.55, 5.37, 46.73], [-11.06, 7.27, 46.73], [-14.04, 7.27, 46.73], [-1.7, 5.37, 44.88], [-12.55, 7.27, 43.71], [-1.69, 7.27, 41.86], [-0.2, 5.37, 41.87], [-10.42, 5.36, 41.86], [-12.55, 7.27, 40.02], [-1.7, 5.37, 38.84], [-12.55, 5.37, 37.0], [-11.06, 7.27, 37.0], [-14.04, 7.27, 37.0], [-1.68, 5.37, 35.22], [-12.54, 7.28, 34.0], [-1.71, 7.32, 32.12], [-0.19, 5.39, 32.06], [-10.4, 5.42, 32.08], [-12.68, 7.28, 30.28], [-5.31, 7.28, 53.25], [-8.93, 7.28, 51.64], [-7.44, 5.38, 51.65], [-3.18, 5.37, 51.64], [-5.32, 7.27, 49.7], [-8.93, 5.37, 48.6], [-5.31, 5.37, 46.73], [-3.82, 7.27, 46.73], [-6.8, 7.27, 46.73], [-8.93, 5.37, 44.88], [-5.31, 7.27, 43.71], [-8.93, 7.27, 41.86], [-7.44, 5.37, 41.87], [-3.19, 5.36, 41.86], [-5.31, 7.27, 40.02], [-8.93, 5.37, 38.84], [-5.31, 5.37, 37.0], [-3.82, 7.27, 37.0], [-6.8, 7.27, 37.0], [-8.93, 5.37, 35.18], [-5.34, 7.29, 34.1], [-8.88, 7.3, 32.07], [-7.4, 5.35, 32.14], [-3.23, 5.37, 32.27], [-5.3, 7.3, 30.69], [-12.54, 3.48, 53.25], [-1.7, 3.47, 51.64], [-0.21, 1.57, 51.65], [-10.42, 1.56, 51.64], [-12.55, 3.47, 49.7], [-1.69, 1.56, 48.6], [-12.55, 1.56, 46.73], [-11.06, 3.47, 46.73], [-14.04, 3.46, 46.73], [-1.7, 1.56, 44.88], [-12.55, 3.47, 43.71], [-1.69, 3.46, 41.86], [-0.2, 1.56, 41.87], [-10.42, 1.56, 41.86], [-12.55, 3.47, 40.02], [-1.7, 1.56, 38.84], [-12.55, 1.56, 37.0], [-11.06, 3.47, 37.0], [-14.04, 3.46, 37.0], [-1.69, 1.56, 35.22], [-12.55, 3.47, 34.1], [-1.7, 3.45, 32.1], [-0.24, 1.58, 32.02], [-10.37, 1.53, 32.0], [-12.38, 3.46, 30.71], [-5.31, 3.48, 53.25], [-8.93, 3.47, 51.64], [-7.44, 1.57, 51.65], [-3.18, 1.56, 51.64], [-5.32, 3.47, 49.7], [-8.93, 1.56, 48.6], [-5.31, 1.56, 46.73], [-3.82, 3.47, 46.73], [-6.8, 3.46, 46.73], [-8.93, 1.56, 44.88], [-5.31, 3.47, 43.71], [-8.93, 3.46, 41.86], [-7.44, 1.56, 41.87], [-3.19, 1.56, 41.86], [-5.31, 3.47, 40.02], [-8.93, 1.56, 38.84], [-5.31, 1.56, 37.0], [-3.82, 3.47, 37.0], [-6.8, 3.46, 37.0], [-8.92, 1.57, 35.18], [-5.33, 3.44, 34.04], [-8.93, 3.46, 32.05], [-7.44, 1.6, 32.08], [-3.16, 1.59, 32.15], [-5.3, 3.47, 30.3]], "relaxed_positions_A": [[-6.03, 3.53, 7.23], [-8.44, 1.95, 7.89], [-8.45, 6.62, 7.89], [-6.03, 1.08, 9.39], [-6.04, 5.69, 9.52], [-8.44, 3.7, 10.28], [-8.44, 7.52, 11.56], [-6.03, 1.93, 12.24], [-6.03, 4.98, 12.48], [-8.44, 2.63, 13.86], [-8.44, 5.68, 14.1], [-6.03, 0.14, 14.77], [-6.03, 3.95, 16.06], [-8.44, 1.88, 16.74], [-8.44, 6.44, 16.98], [-6.03, 1.17, 18.35], [-6.03, 5.74, 18.6], [-8.44, 3.67, 19.27], [-8.44, 7.47, 20.56], [-6.03, 1.93, 21.24], [-6.03, 4.98, 21.48], [-8.44, 2.63, 22.85], [-8.44, 5.68, 23.09], [-6.02, 0.12, 23.78], [-6.06, 3.88, 25.16], [-8.43, 1.73, 25.55], [-8.44, 6.31, 26.06], [-6.18, 1.12, 27.27], [-6.16, 5.72, 27.79], [-8.75, 5.44, 29.58], [-1.21, 3.53, 7.23], [-3.62, 1.95, 7.89], [-3.63, 6.62, 7.89], [-1.21, 1.08, 9.39], [-1.21, 5.69, 9.52], [-3.62, 3.7, 10.28], [-3.61, 7.52, 11.56], [-1.21, 1.93, 12.24], [-1.21, 4.98, 12.48], [-3.62, 2.63, 13.86], [-3.62, 5.68, 14.1], [-1.21, 0.14, 14.77], [-1.21, 3.95, 16.06], [-3.62, 1.88, 16.74], [-3.62, 6.44, 16.98], [-1.21, 1.17, 18.35], [-1.21, 5.74, 18.6], [-3.62, 3.67, 19.27], [-3.62, 7.47, 20.56], [-1.21, 1.93, 21.24], [-1.21, 4.98, 21.48], [-3.62, 2.63, 22.85], [-3.62, 5.68, 23.09], [-1.35, 0.09, 23.86], [-1.28, 4.01, 24.99], [-3.71, 1.76, 25.67], [-3.74, 6.3, 26.26], [-1.4, 1.27, 27.42], [-1.05, 5.94, 27.29], [-1.94, 5.42, 29.88], [-10.85, 3.53, 7.23], [-13.27, 1.95, 7.89], [-13.27, 6.62, 7.89], [-10.85, 1.08, 9.39], [-10.86, 5.69, 9.52], [-13.26, 3.7, 10.28], [-13.26, 7.52, 11.56], [-10.85, 1.93, 12.24], [-10.85, 4.98, 12.48], [-13.26, 2.63, 13.86], [-13.26, 5.68, 14.1], [-10.85, 0.14, 14.77], [-10.85, 3.95, 16.06], [-13.26, 1.88, 16.74], [-13.26, 6.44, 16.98], [-10.85, 1.17, 18.35], [-10.85, 5.74, 18.6], [-13.26, 3.67, 19.27], [-13.26, 7.47, 20.56], [-10.85, 1.93, 21.24], [-10.85, 4.98, 21.48], [-13.26, 2.63, 22.85], [-13.26, 5.68, 23.09], [-10.7, 0.14, 23.72], [-10.79, 3.96, 25.04], [-13.25, 2.01, 25.81], [-13.13, 6.76, 25.86], [-10.56, 1.24, 27.4], [-10.91, 5.78, 27.57], [-13.31, 4.15, 27.66], [-12.54, 7.3, 53.29], [-1.69, 7.29, 51.68], [-0.21, 5.39, 51.69], [-10.42, 5.39, 51.68], [-12.55, 7.29, 49.74], [-1.69, 5.38, 48.64], [-12.54, 5.38, 46.77], [-11.05, 7.29, 46.77], [-14.03, 7.28, 46.77], [-1.69, 5.38, 44.93], [-12.55, 7.29, 43.75], [-1.69, 7.28, 41.91], [-0.2, 5.38, 41.91], [-10.42, 5.38, 41.91], [-12.55, 7.29, 40.06], [-1.69, 5.38, 38.89], [-12.54, 5.38, 37.04], [-11.05, 7.29, 37.05], [-14.03, 7.28, 37.04], [-1.68, 5.38, 35.22], [-12.53, 7.29, 33.99], [-1.71, 7.32, 32.21], [-0.2, 5.38, 32.13], [-10.39, 5.42, 32.14], [-12.72, 7.28, 30.24], [-5.31, 7.3, 53.29], [-8.93, 7.29, 51.68], [-7.44, 5.39, 51.69], [-3.18, 5.39, 51.68], [-5.32, 7.29, 49.74], [-8.93, 5.38, 48.64], [-5.31, 5.38, 46.77], [-3.82, 7.29, 46.77], [-6.8, 7.28, 46.77], [-8.93, 5.38, 44.93], [-5.31, 7.29, 43.75], [-8.93, 7.28, 41.91], [-7.44, 5.38, 41.91], [-3.18, 5.38, 41.91], [-5.31, 7.29, 40.06], [-8.93, 5.38, 38.89], [-5.31, 5.38, 37.04], [-3.82, 7.29, 37.05], [-6.8, 7.28, 37.04], [-8.93, 5.38, 35.19], [-5.34, 7.3, 34.1], [-8.88, 7.3, 32.16], [-7.41, 5.36, 32.18], [-3.24, 5.37, 32.31], [-5.29, 7.32, 30.66], [-12.54, 3.49, 53.29], [-1.69, 3.48, 51.68], [-0.21, 1.58, 51.69], [-10.42, 1.58, 51.68], [-12.55, 3.48, 49.74], [-1.69, 1.58, 48.64], [-12.54, 1.57, 46.77], [-11.05, 3.48, 46.77], [-14.03, 3.47, 46.77], [-1.69, 1.57, 44.93], [-12.55, 3.48, 43.75], [-1.69, 3.48, 41.91], [-0.2, 1.58, 41.91], [-10.42, 1.57, 41.91], [-12.55, 3.48, 40.06], [-1.69, 1.58, 38.89], [-12.54, 1.57, 37.04], [-11.05, 3.48, 37.05], [-14.03, 3.47, 37.04], [-1.69, 1.57, 35.25], [-12.54, 3.48, 34.11], [-1.71, 3.46, 32.21], [-0.23, 1.59, 32.16], [-10.38, 1.55, 32.16], [-12.37, 3.46, 30.71], [-5.31, 3.49, 53.29], [-8.93, 3.48, 51.68], [-7.44, 1.58, 51.69], [-3.18, 1.58, 51.68], [-5.32, 3.48, 49.74], [-8.93, 1.58, 48.64], [-5.31, 1.57, 46.77], [-3.82, 3.48, 46.77], [-6.8, 3.47, 46.77], [-8.93, 1.57, 44.93], [-5.31, 3.48, 43.75], [-8.93, 3.48, 41.91], [-7.44, 1.58, 41.91], [-3.18, 1.57, 41.91], [-5.31, 3.48, 40.06], [-8.93, 1.58, 38.89], [-5.31, 1.57, 37.04], [-3.82, 3.48, 37.05], [-6.8, 3.47, 37.04], [-8.93, 1.57, 35.21], [-5.34, 3.46, 34.05], [-8.92, 3.47, 32.16], [-7.43, 1.6, 32.19], [-3.18, 1.59, 32.27], [-5.28, 3.47, 30.32]], "largest_force_eV_per_A": 0.015}, "notes_on_the_results": {"warnings": ["The joined cell has rearranged, moving an atom of Ca in Ca₂Ge by 2.9 Å, and another search could end elsewhere.", "The crystals have begun to react or mix, and the values include that. These atoms have lost at least half of their shortest bonds to their own crystal, and are bonded to the other: 1 Ca of Ca₂Ge (from Ge to S)."]}, "run_times": ["structure search with the learned potential PET-MAD and D3 (190 atoms): 244 s on 16 vCPUs (Intel Xeon).", "r²SCAN+rVV10 potentials and edges of a bulk crystal in our DFT code, 2 runs (5 to 12 atoms): 6 to 21 s each on 16 vCPUs (AMD EPYC, Intel Xeon).", "HSE06 band edges of a bulk crystal in our DFT code, 2 runs (5 to 12 atoms): 10 to 13 s each on 16 vCPUs (AMD EPYC).", "r²SCAN+rVV10 relaxation of a slab in our DFT code, 3 runs (90 to 190 atoms): 201 to 2,620 s each on 16 vCPUs (Intel Xeon).", "r²SCAN+rVV10 single point of a slab in our DFT code (190 atoms): 616 s on 60 vCPUs (Intel Xeon).", "r²SCAN+rVV10 single point of a slab in our DFT code, 2 runs (90 to 100 atoms): 76 to 131 s each on 16 vCPUs (AMD EPYC, Intel Xeon)."]}